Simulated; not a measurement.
{"formula": "IrInGe", "space_group": "P4/nmm", "property": "plasma frequency and Fermi velocity", "method": {"name": "r²SCAN", "program": "The DFT code and BoltzTraP2 26.3.1", "known_error": "In our tests on 28 metals, its plasma frequencies missed the measured ones by 13% in the median and were mostly too high, most of all in the magnets Fe and FeSn, at 1.7 and 2.6 times the measured."}, "notes": ["BoltzTraP2 interpolated the bands from 168 irreducible k-points. The sums over the Fermi surface are at 300 K, without spin–orbit coupling. The plasma frequency is Drude's, unscreened. All electrons are taken to have one mean free path λ, which isn't calculated. Correlations that make electrons heavier are left out."], "values": {"plasma_frequency_eV": 6.21, "rms_fermi_velocity_1e5_m_per_s": 8.08, "resistivity_times_mean_free_path_1e-16_ohm_m2": 10.8, "lowest_plasma_frequency_eV": 5.42, "highest_plasma_frequency_eV": 6.57, "resistivity_times_mean_free_path_along_best_axis_1e-16_ohm_m2": 9.79, "resistivity_times_mean_free_path_along_worst_axis_1e-16_ohm_m2": 13.8}, "structure": {"origin_choice": 2, "cell": {"a": 4.337, "c": 6.107}, "sites": [["Ir", "2c", 0.25, 0.25, 0.2957], ["In", "2a", 0.75, 0.25, 0], ["Ge", "2b", 0.75, 0.25, 0.5]], "relaxed_in": "r²SCAN", "starting_structure": "a guess, made by putting other elements into another crystal's structure, and relaxing or resizing it with learned potentials"}, "ground_state": {"method": "r²SCAN", "program": "dft", "energy_above_hull_meV_per_atom": 30, "magnetic_order": "none"}, "notes_on_the_results": {"notes": ["The plasma frequency is 6.57 eV in the ab plane and 5.42 along c, with a root mean square of 6.21. On their own k-mesh, these sums have 0.43 states per eV and atom at the Fermi level.", "The resistivity times λ is 9.79 × 10⁻¹⁶ Ω m² in the ab plane and 13.8 along c, with a harmonic mean of 10.8."]}, "run_times": {"this_property": ["r²SCAN single point with band energies, 2 runs (6 atoms, 392 k-points): 8 s (bands at 75 k-points) and 8 s (bands at 168 k-points) on 4 vCPUs (AMD EPYC).", "r²SCAN single point with band energies (6 atoms, 392 k-points, bands at 320 k-points): 8 s on 16 vCPUs (AMD EPYC).", "BoltzTraP2, band interpolation and Boltzmann transport, 2 runs (6 atoms, 5 bands): 10 s (75 irreducible k-points) and 11 s (168 irreducible k-points) on 4 vCPUs (AMD EPYC).", "Together these used 4.6 vCPU-minutes."]}}